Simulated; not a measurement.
{"formula": "Y3Pd13B2", "space_group": "P6/mmm", "property": "plasma frequency and Fermi velocity", "method": {"name": "r²SCAN", "program": "The DFT code and BoltzTraP2 26.3.1", "known_error": "In our tests on 28 metals, its plasma frequencies missed the measured ones by 13% in the median and were mostly too high, most of all in the magnets Fe and FeSn, at 1.7 and 2.6 times the measured."}, "notes": ["BoltzTraP2 interpolated the bands from 2604 irreducible k-points. The sums over the Fermi surface are at 300 K, without spin–orbit coupling. The plasma frequency is Drude's, unscreened. All electrons are taken to have one mean free path λ, which isn't calculated. Correlations that make electrons heavier are left out."], "values": {"plasma_frequency_eV": 3.82, "rms_fermi_velocity_1e5_m_per_s": 5.17, "resistivity_times_mean_free_path_1e-16_ohm_m2": 18.1, "lowest_plasma_frequency_eV": 3.6, "highest_plasma_frequency_eV": 4.24, "resistivity_times_mean_free_path_along_best_axis_1e-16_ohm_m2": 16.0, "resistivity_times_mean_free_path_along_worst_axis_1e-16_ohm_m2": 19.4}, "structure": {"cell": {"a": 5.335, "c": 12.074}, "sites": [["Y", "1a", 0, 0, 0], ["Y", "2e", 0, 0, 0.3342], ["Pd", "3g", 0.5, 0, 0.5], ["Pd", "4h", "1/3", "2/3", 0.3144], ["Pd", "6i", 0.5, 0, 0.1239], ["B", "2c", "1/3", "2/3", 0]], "relaxed_in": "r²SCAN", "starting_structure": "a guess, made by putting other elements into a known structure and scaling its cell"}, "ground_state": {"method": "r²SCAN", "program": "dft", "energy_above_hull_meV_per_atom": 84, "magnetic_order": "none"}, "notes_on_the_results": {"notes": ["The plasma frequency is 3.60 eV in the ab plane and 4.24 along c, with a root mean square of 3.82. On their own k-mesh, these sums have 0.35 states per eV and atom at the Fermi level.", "The resistivity times λ is 19.4 × 10⁻¹⁶ Ω m² in the ab plane and 16.0 along c, with a harmonic mean of 18.1."]}, "run_times": {"this_property": ["r²SCAN single point with band energies, 16 runs (18 atoms, 256 k-points): from 13 s (bands at 36 k-points) to 83 s (bands at 521 k-points) on 16 vCPUs, summing to 12 min.", "BoltzTraP2, band interpolation and Boltzmann transport, 6 runs (18 atoms, 9 bands): from 3 s (36 irreducible k-points) to 63 s (2,604 irreducible k-points) on 4 vCPUs (AMD EPYC), summing to 96 s.", "Together these used 3.2 vCPU-hours."]}}